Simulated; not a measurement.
{"property": "nucleation of a metal on a surface: a small cluster, flat against heaped", "metal": "Mn", "atoms": 3, "substrate": "bare β-Mo₂N(001)", "series": ["Mn clusters on bare β-Mo₂N(001), by the number of atoms", "Clusters of 3 atoms on bare β-Mo₂N(001), by the metal", "Clusters of 3 Mn atoms, by the substrate"], "slab": "The slab was cut from the bulk crystal, with 4 atomic layers. The lowest 2 are held at the bulk's places. Its cell has 96 atoms. In r²SCAN+rVV10 this slab is slightly lower with weak magnetic moments, which may be an artefact of the functional.", "method": "Plane-wave PAW DFT, with a dipole correction, a 3×3 k-mesh and 0.15 eV of Gaussian smearing, from which the energies are extrapolated to none. PBEsol (cutoff 510 eV) chose the structures. r²SCAN+rVV10 (510 eV) and RPBE (510 eV) relaxed those again wherever they give a value, with no wider search. All are on r²SCAN+rVV10's lattice. In the DFT code each final energy had a search for lower electronic states with collinear spins, which doesn't try every magnetic order. There is no spin–orbit, zero-point or thermal term, and no vibrations were calculated. The free atom is in each method's lowest state, which needn't be the real atom's.", "search": "The learned potentials PET-MAD-S v1.6.0 and PET-OMat-S v1.0.0 (with D3) and a third one relaxed 370 random, grown and altered starts, and any that split or came within 4.3 Å of its periodic image was dropped. PBEsol at 450 eV on a 2×2 k-mesh shifted off Γ began to relax 13 of their low structures, and went on with 7, of which 2 had the full settings. A potential also chose some of the relaxations' steps, but every structure here ends on DFT's own forces (at most 0.06 eV/Å, or 0.08 in the other relaxed methods).", "definitions": "A cluster is heaped if an atom sits on top of others, or stands over 1.2 Å above one and clearly further from the slab, so an upright one counts. Any other is called flat, and can be tilted, puckered or even three-dimensional. Either may be a saddle. One under which a bond of the slab has parted counts apart, as reacted. Reactions, alloying and defects weren't searched for. But for their difference, the energies are of the lower of flat and heaped, and a positive binding is a gain.", "known_errors": "This method missed our own marks against measurements. In r²SCAN+rVV10, dimers' binding on metals had a median error of 47% (0.09 eV; always guessing the measured median gives 34%), too strong in 6 of 14, with the right sign in 10 of 11 changes over 0.1 eV. Lone atoms' binding, nearly all on metals, had a median error of 26% (0.53 eV; always guessing the measured median gives 15%), too strong in 21 of 26, with the right sign in 48 of 62 changes over 0.1 eV. Whether the flat cluster of six is the lower gave the observed wetting in 50 of 59 pairs, and wrongly said 'wets' in 9 and 'does not wet' in 0, while guessing that metals alone are wetted gets 50. No nitride, silica or passivated face was among these. A search of twice the effort from another seed, on 25 random pairs of this sort, ended over 0.1 eV lower for 8 of 129 structures and as much higher for 1 (by at most 1.2 eV, or 11% of that one's binding against free atoms). It found 6 forms that the first hadn't, and missed 3. With a denser mesh (and a metal one layer thicker) or a wider sheet, the binding per atom of 12 clusters of four against free atoms moved by at most 0.09 eV (2%). Heaped less flat moved by at most 0.11 eV (10% of its mean size), but for one case whose new search missed the lowest heap, by 2.0 eV.", "doubts": ["Some of these results are doubtful; see the notes after them."], "energies_eV": {"binding per atom, against lone adatoms": {"PBEsol": 0.24, "r²SCAN+rVV10": 0.28, "RPBE": 0.24}, "binding of the last atom, against a lone adatom": {"PBEsol": 0.64, "r²SCAN+rVV10": 0.52, "RPBE": 0.55}, "binding per atom, against free atoms": {"PBEsol": 3.6, "r²SCAN+rVV10": 3.13, "RPBE": 2.51}}, "agreement_on_the_sign": {"binding per atom, against lone adatoms": "all 3 methods agree"}, "forms_not_found": {"heaped": "Of the heaped structures that PBEsol followed, 3 became flat."}, "reacted_over_the_lowest_intact_in_PBEsol_eV": -0.68, "structures_in_PBEsol": {"surface_cell_ang": [[12.01, 0.0], [0.0, 12.01]], "flat": {"shape": "planar", "raised_atoms": 0, "distances_between_neighbours_ang": [2.58, 2.58], "each_atom's_nearest_in_the_slab_ang": ["N 1.89", "Mo 2.56, Mo 2.56, Mo 2.63, Mo 2.67", "Mo 2.56, Mo 2.56, Mo 2.63, Mo 2.67"], "heights_over_the_clean_slab's_highest_atom_but_H_ang": [1.6, 1.23, 1.23], "largest_move_of_a_slab_atom_but_H_ang": 0.22, "bader_charge_e": 0.44, "atoms'_Hirshfeld_moments_muB": [3.4, -3.5, -3.5], "moment_of_the_cell_muB": -3.8, "work_function_eV": 4.04, "binding_within_the_cluster_lifted_off_and_frozen_eV": 2.16, "binding_of_that_frozen_cluster_to_the_slab_eV": 8.63, "distance_to_its_periodic_image_ang": 9.5, "atoms_from_its_middle_ang": ["Mn 0.73 -0.73 0.25", "Mn -1.80 -1.08 -0.12", "Mn 1.08 1.80 -0.12"], "nearest_slab_atoms_ang": ["N 1.20 -1.20 -1.51", "Mo -0.46 0.46 -1.67", "Mo -0.45 -2.68 -1.59", "Mo 2.68 0.45 -1.59", "Mo -0.38 3.41 -1.62", "Mo -3.41 0.38 -1.62", "Mo 2.58 3.39 -1.66", "Mo -3.39 -2.58 -1.66", "Mo -1.95 -1.15 -3.40", "Mo 1.15 1.95 -3.40", "N -1.93 -4.17 -1.36", "N 4.17 1.93 -1.36", "N -1.98 1.98 -1.45", "Mo 2.65 -2.65 -1.73", "N 1.10 4.95 -1.38", "N -4.95 -1.10 -1.38"]}, "reacted": {"shape": "planar", "distances_between_neighbours_ang": [2.54, 2.96], "each_atom's_nearest_in_the_slab_ang": ["Mo 2.56, Mo 2.65, Mo 2.68, Mo 2.75", "N 1.80", "Mo 2.46, Mo 2.59, Mo 2.61, Mo 2.66"], "heights_over_the_clean_slab's_highest_atom_but_H_ang": [1.25, 0.78, 1.13], "slab_bonds_parted": {"Mo–N": 3}, "largest_move_of_a_slab_atom_but_H_ang": 1.75, "bader_charge_e": 0.35, "atoms'_Hirshfeld_moments_muB": [-3.8, 0.9, 3.6], "moment_of_the_cell_muB": 0.7, "work_function_eV": 4.06, "distance_to_its_periodic_image_ang": 9.1, "atoms_from_its_middle_ang": ["Mn 0.94 -1.78 0.20", "Mn 0.99 0.72 -0.27", "Mn -1.93 1.07 0.07"], "nearest_slab_atoms_ang": ["N 0.95 2.50 -0.04", "Mo 2.54 -0.45 -1.45", "Mo -0.75 -0.59 -1.31", "Mo -0.51 2.76 -1.28", "Mo -3.55 2.56 -1.33", "Mo -3.59 -0.42 -1.38", "Mo 2.48 2.70 -1.28", "Mo 2.42 -3.42 -1.33", "Mo -0.56 -3.43 -1.40", "Mo 0.92 1.07 -3.08", "Mo -2.07 1.07 -3.11", "N -2.12 4.17 -1.11", "Mo 0.93 -1.94 -3.12", "N 4.03 -1.99 -1.10", "N -2.21 -2.06 -1.13"]}}, "lone_adatom": {"binding_against_the_free_atom_eV": {"PBEsol": 3.36, "r²SCAN+rVV10": 2.85, "RPBE": 2.27}, "in_PBEsol": {"each_atom's_nearest_in_the_slab_ang": ["Mo 2.57, Mo 2.57, Mo 2.58, Mo 2.58"], "heights_over_the_clean_slab's_highest_atom_but_H_ang": [1.15], "largest_move_of_a_slab_atom_but_H_ang": 0.07, "bader_charge_e": 0.07, "atoms'_Hirshfeld_moments_muB": [3.6], "moment_of_the_cell_muB": 3.2, "work_function_eV": 3.97}}, "free_atom's_unpaired_electrons": {"PBEsol": 5.0, "r²SCAN+rVV10": 5.0, "RPBE": 5.0}, "clean_slab_in_PBEsol": {"work_function_eV": 3.91}, "other_runs": "Those of the lone adatom, the clean slab and the other references are in this pair's record of two atoms, and each smaller cluster's in its own.", "notes_on_the_results": {"doubts": ["With 3 Mn a reacted structure lies lower in PBEsol, so the intact ones that the energies use are only metastable.", "The clean slab is magnetic in r²SCAN+rVV10, which may be an artefact, and the energies there include whatever of that magnetism the metal quenches."]}, "run_times": ["relaxations with a learned potential, and not DFT, 3 runs (99 atoms): 1 to 13 s each on one shared H100.", "search for a cluster's structures on the learned potential PET-MAD-S v1.6.0 (99 atoms): 609 s on 8 vCPUs (Intel Xeon).", "search for a cluster's structures on the learned potential PET-OMat-S v1.0.0 (99 atoms): 644 s on 8 vCPUs (AMD EPYC).", "PBEsol points of a first look at a cluster, in the DFT code, 4 runs (99 atoms): 172 to 281 s each on 16 vCPUs (AMD EPYC, Intel Xeon 6975P-C).", "PBEsol points of a first look at a cluster (first steps chosen on PET-MAD-S v1.6.0, corrected to them), in the DFT code, 4 runs (99 atoms): 159 to 693 s each on 16 vCPUs (AMD EPYC, AMD EPYC 9755, Intel Xeon).", "PBEsol points of a first look at a cluster (first steps chosen on PET-OMat-S v1.0.0, corrected to them), in the DFT code, 5 runs (99 atoms): 244 to 404 s each on 16 vCPUs (AMD EPYC 9755, Intel Xeon, Intel Xeon 6975P-C).", "PBEsol points that relax a cluster (first steps chosen on PET-OMat-S v1.0.0, corrected to them), in the DFT code, 4 runs (99 atoms): 384 to 1,217 s each on 16 vCPUs (AMD EPYC, Intel Xeon).", "PBEsol points that relax a cluster (first steps chosen on PET-MAD-S v1.6.0, corrected to them), in the DFT code, 2 runs (99 atoms): 294 to 432 s each on 16 vCPUs (AMD EPYC).", "PBEsol points that relax a cluster, in the DFT code (99 atoms): 330 s on 16 vCPUs (Intel Xeon).", "PBEsol points that relax a cluster, with the search for lower states (first steps chosen on PET-OMat-S v1.0.0, corrected to them), in the DFT code, 2 runs (99 atoms): 797 to 1,465 s each on 32 vCPUs (AMD EPYC).", "r²SCAN+rVV10 points that relax a cluster, with the search for lower states (first steps chosen on PET-OMat-S v1.0.0, corrected to them), in the DFT code (99 atoms): 2,805 s on 32 vCPUs (AMD EPYC).", "RPBE points that relax a cluster, with the search for lower states (first steps chosen on PET-OMat-S v1.0.0, corrected to them), in the DFT code (99 atoms): 1,228 s on 32 vCPUs (Intel Xeon).", "PBEsol single points of a cluster lifted off its slab, with the search for lower states, in the DFT code (3 atoms): 35 s on 8 vCPUs (Intel Xeon)."]}